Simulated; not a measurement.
{"formula": "AuCr2S4", "space_group": "Fd-3m", "property": "orbital make-up of the electronic states", "method": {"name": "r²SCAN, with Löwdin's projections of the states", "program": "our DFT code", "known_error": "In our tests on 61 crystals, our DFT code and VASP agreed within 0.05 eV on a centre and 1 point on a share nine times in ten, but another choice of orbitals often changes a share by 10 to 60% of itself, and typically moves a centre by 0.1 eV, or by 0.3 for an early metal's d and 0.7 for a metal's p."}, "notes": ["Our DFT code projects the states on free atoms' orbitals, made orthogonal by Löwdin's method, and our own script averages over energy, so counts and shares are approximate.", "A shell's centre is the mean energy of the middle 80% of its filled states, over all its element's atoms, and its marks are the means around their 10% and 90% points. Its count includes its share of the bonds, so a formally empty shell has one too.", "Energies are from the Fermi level, and states are counted down to −12 eV, or −17 for Cr 3d and S 3p. A shell may have gaps between its marks, so its centre is a mean and needn't be a level. Weight in a distant band can pull a mark far out, and the centre too.", "Densities of states are of both spins, and are converged to about 5%, except beside narrow peaks and in dips. Those at the Fermi level are averaged over about 0.1 eV, so beside a steep edge they take in its tail.", "The rest of the states lies in shells that aren't named, such as most elements' outer s, or in no orbital, as between the atoms. Most metals' empty p shells aren't projected on, so their neighbours' counts and shares take in part of that weight.", "These states are calculated without spin–orbit coupling, which would split Au 5d.", "The remaining notes are on the crystal's structure and ground state.", "Without a U, r²SCAN can turn an insulating sulfide or selenide with moments into a metal, as r²SCAN did GaV₄S₈ in our tests, though most such metals had no gap in HSE06 either.", "r²SCAN can give a metal moments that are too large, or that the real one lacks, and can choose the wrong order."], "structure": {"origin_choice": 2, "cell": {"a": 10.095}, "sites": [["Au", "8a", 0.125, 0.125, 0.125], ["Cr", "16d", 0.5, 0.5, 0.5], ["S", "32e", 0.2633, 0.2633, 0.2633]], "relaxed_in": "r²SCAN", "starting_structure": "a guess, made by putting other elements into another crystal's structure, and relaxing or resizing it with learned potentials"}, "values": {"filled_shells": {"Au 5d": {"electrons_per_atom": 9.4, "centre_eV": -3.79, "lower_mark_eV": -5.5, "upper_mark_eV": -1.3}, "Cr 3d": {"electrons_per_atom": 4.7, "centre_eV": -2.26, "lower_mark_eV": -5.7, "upper_mark_eV": -0.8}, "S 3p": {"electrons_per_atom": 4.6, "centre_eV": -3.43, "lower_mark_eV": -5.7, "upper_mark_eV": -1.0}}, "states_at_the_fermi_level_per_eV_per_atom": 0.36, "mean_states_per_eV_per_atom_in_ranges_from_the_fermi_level": {"−1.5 to 0 eV": 0.79, "−0.3 to 0 eV": 0.41, "0 to 0.3 eV": 0.33, "0 to 1.5 eV": 0.1}, "shares_at_the_fermi_level_percent": {"S 3p": 57, "Cr 3d": 22, "Au 5d": 16, "the rest": 5}, "states_at_the_fermi_level_per_eV_per_atom_of_its_element": {"Au 5d": 0.4, "Cr 3d": 0.28, "S 3p": 0.37}}, "ground_state": {"method": "r²SCAN", "program": "our DFT code", "energy_above_hull_meV_per_atom": 58, "magnetic_order": "ferromagnetic"}, "notes_on_the_results": {"notes": ["Within 1.5 eV of the Fermi level the density of states, per eV and atom and averaged over about 0.1 eV, is highest (1.34) at −1.30 eV. It stays above half of that from −2.12 to −0.58 eV, which reaches beyond those 1.5 eV. Unaveraged, it is under 0.002, as in a gap or a very light band, from about +0.62 to +0.92 eV."]}, "run_times": {"this_property": ["Our DFT code, r²SCAN single point with density of states (14 atoms, 6×6×6 k-mesh, 11×11×11 k-mesh for the density of states, spin-polarised): 22 s on 16 vCPUs (AMD EPYC)."]}}